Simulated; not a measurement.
{"series": "Adsorption of CoCp(CO)2 on monoclinic HfO₂(001)", "what_changes": "how the surface is ended", "about": "These values are gathered from the members' own records, and the series may have further members that aren't given here. A pair of members is compared in the methods that have both. The methods disagree on it if two put it in opposite orders, each by more than any stated margin, and it's otherwise too close to tell if one is within that margin. Signs are counted likewise. A percentage is null where the mean size is within the margin. Agreement between methods doesn't show that they're right.", "quantities": [{"quantity": "adsorption energy, in eV", "methods_and_checks": ["Plane-wave PAW DFT, with one adsorbate in a periodic slab's cell. A learned potential proposed the poses, r²SCAN+rVV10 relaxed the best, and the other functionals took its lowest structure, which they relaxed again on metals and left as it was elsewhere, so another form may be lower in them. Each value is for the lowest structure found in which the adsorbate stays whole, counted from the clean slab and the free adsorbate, and is negative for binding. A member that reacted in every start, or in effect in its lowest structure, is missing. Reactions weren't searched for and no barrier was calculated, so a member with no remark on a lower product may be only metastable too. Members can also differ in their cell, as each one's coverage shows, and unlike surfaces in their slab's thickness and in how fully they're ended."], "members": [{"member": "bare monoclinic HfO₂(001)", "note": "0.9 per nm²; O bonded to the surface's Hf at 2.06 Å, with 1 Hf–O bond of the slab opened; counted from a metastable form of the clean slab; its class is unchecked against measurements", "r²SCAN+rVV10": -2.58, "rev-vdW-DF2": -1.89, "RPBE-D3": -0.93, "HSE06-D3": -2.64, "ωB97M-V": -2.52}, {"member": "fluorinated monoclinic HfO₂(001), with 7.6 bridging F per nm²", "note": "0.9 per nm²; O bonded to the surface's Hf at 2.45 Å; counted from a metastable form of the clean slab; its class is unchecked against measurements", "r²SCAN+rVV10": -1.08, "rev-vdW-DF2": -0.77, "RPBE-D3": -0.56, "HSE06-D3": -0.94, "ωB97M-V": -1.01}, {"member": "aminated monoclinic HfO₂(001), with 3.8 bridging NH₂ and 3.8 bridging OH per nm²", "note": "0.9 per nm²; O bonded to the surface's Hf at 2.75 Å; counted from a metastable form of the clean slab; the search also met a lower product of a reaction, at -0.80 eV in r²SCAN+rVV10; its class is unchecked against measurements", "r²SCAN+rVV10": -0.75, "rev-vdW-DF2": -0.56, "RPBE-D3": -0.63, "HSE06-D3": -0.8, "ωB97M-V": -0.78}, {"member": "hydroxylated monoclinic HfO₂(001), with 7.6 bridging OH per nm²", "note": "0.9 per nm²; O bonded to the surface's Hf at 2.57 Å; its class is unchecked against measurements", "r²SCAN+rVV10": -0.87, "rev-vdW-DF2": -0.67, "RPBE-D3": -0.66, "HSE06-D3": -0.87, "ωB97M-V": -0.83}], "agreement": {"margin": 0.05, "all methods": {"on_each_member's_sign": {"agree": 4, "disagree": 0}, "on_each_pair's_order": {"agree": 3, "disagree": 2, "too_close_to_tell": 1}}, "rev-vdW-DF2 against r²SCAN+rVV10": {"on_each_member's_sign": {"agree": 4, "disagree": 0}, "on_each_pair's_order": {"agree": 6, "disagree": 0}, "mean_difference": 0.348, "mean_absolute_difference_as_percent_of_the_mean_size": 26.3, "mean_absolute_difference_in_changes_between_members_as_percent_of_their_mean_size": 28.2}, "RPBE-D3 against r²SCAN+rVV10": {"on_each_member's_sign": {"agree": 4, "disagree": 0}, "on_each_pair's_order": {"agree": 3, "disagree": 2, "too_close_to_tell": 1}, "mean_difference": 0.625, "mean_absolute_difference_as_percent_of_the_mean_size": 47.3, "mean_absolute_difference_in_changes_between_members_as_percent_of_their_mean_size": 86.0}, "HSE06-D3 against r²SCAN+rVV10": {"on_each_member's_sign": {"agree": 4, "disagree": 0}, "on_each_pair's_order": {"agree": 6, "disagree": 0}, "mean_difference": 0.0075, "mean_absolute_difference_as_percent_of_the_mean_size": 4.7, "mean_absolute_difference_in_changes_between_members_as_percent_of_their_mean_size": 11.4}, "ωB97M-V against r²SCAN+rVV10": {"on_each_member's_sign": {"agree": 4, "disagree": 0}, "on_each_pair's_order": {"agree": 5, "disagree": 0, "too_close_to_tell": 1}, "mean_difference": 0.035, "mean_absolute_difference_as_percent_of_the_mean_size": 3.8, "mean_absolute_difference_in_changes_between_members_as_percent_of_their_mean_size": 5.6}}}]}